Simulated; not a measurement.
{"material": "Fm-3m NbN(100) on Amm2 BaTiO₃(100)", "family": "metals on semiconductors and insulators", "design": {"substrate": "BaTiO3 Amm2", "film": "NbN", "fit": 1}, "method": "One abrupt interface between two stoichiometric slabs in vacuum, at 0 K, with the film strained to the substrate. Indices are on the axes of each space group's standard setting. Each crystal was relaxed beforehand in r²SCAN+rVV10 in VASP. The learned potential PET-MAD ranked its faces and endings, and with D3 chose the arrangement, and but for magnetic metals and some other magnets set the film's thinning and inner displacements and each slab's far face, which DFT holds as they are. r²SCAN+rVV10 in our DFT code (PAW, 480 eV, dipole correction) relaxed up to 6 Å on each side of the interface, and the same atoms of each slab alone, for up to three pairs of endings. The values are those of the pair with the highest work of separation less the cost of its two cuts, which is the potential's less what the bare slabs gain in DFT. Band edges are those of the unstrained bulk crystals in HSE06, plus any spin–orbit shift from r²SCAN in VASP, lined up by the atoms' potentials in each slab's middle, and followed to the interface along any field there.", "check_against_measurements": {"summary": "The barriers were compared with published measurements on 249 pairs, whatever face was measured and with a pair's two barriers related by its measured gap, and were 0.45 eV off for electrons and 0.53 for holes (root mean square), with the largest misses on wide gaps. Their differences between two substrates under one metal beat predicting none, though for electrons only narrowly without the gaps of over 5 eV, but those between two metals on one substrate didn't: they were 0.44 eV off against 0.38, though 70% of those measured at 0.2 eV or more had the right sign. The works were compared with those of 62 pairs, mostly from liquid drops on ceramics or glass and then raised by 28% (the median by which the solid metals' calculated surface energies exceed their liquids' measured surface tensions), and were 0.76 J/m² too high on average, most of all on nitrides, SiC and diamond, and their differences were worse than predicting none (1.04 against 0.54 J/m²). The dipole is unchecked. Where two metals' barriers were calculated to differ by 0.65 eV or more, the measured difference was typically a third of that, so a ranking of metals is the calculation's, and may not hold in real contacts. The 25 electron barriers that were calculated at 0.6 eV or less, with 1.5 eV or more for holes, were 0.5 eV too low on average. About a fifth of the library was added after this comparison: most of its magnets, ordered alloys and semimetals, every crystal of over 24 atoms, and those with Pr, Nd or a noble gas. Eleven electron barriers with those metals, seven of them Cr's, were then 0.77 eV off, or 0.43 without Cr on BN, which was 2.2 eV too low. Three more were stopped unfinished.", "properties": {"electron barrier": {"bar": "missed, with an error in a change of substrate of 0.63 eV, against a bar of 0.40 and 1.31 for predicting no change", "least_change_taken_as_resolved": "0.65 eV"}, "hole barrier": {"bar": "missed, with an error in a change of substrate of 0.80 eV, against a bar of 0.40 and 1.71 for predicting no change", "least_change_taken_as_resolved": "0.8 eV"}}, "failed": {"a barrier's change between two metals on one substrate": "an error of 0.44 eV, against a bar of 0.40 and 0.38 for predicting no change", "work of separation": "an error in a change of 1.04 J/m², against a bar of 0.45 and 0.54 for predicting no change"}}, "known_limit": "Against measurements of liquid metals on crystals with a gap, this method's works of separation did worse than predicting no change. They are those of ideal, clean faces, and can be many times the measured ones, above all on diamond, SiC and nitrides.", "warnings": ["Nothing tests how far the two crystals would react in time, or whether this interface could be grown. Other faces, endings or oxygen contents can give very different values."], "caution": "Some of these results are doubtful; see the notes after them.", "substrate": {"formula": "BaTiO3", "space_group": "Amm2", "lattice_lengths_A": [3.972, 5.668, 5.683], "face": "(100)", "cells_in_the_ending": 1, "outer_planes_before_relaxing": "TiO₂, BaO at 2.0 Å", "on_the_relaxed_bare_face": "each element's outermost atom lies at a depth of 0.0 Å for O, 0.1 Å for Ti and 1.9 Å for Ba", "hse06_gap_eV": 3.52, "r2scan_rvv10_gap_without_spin_orbit_coupling_eV": 2.44, "spin_orbit_coupling_included": true, "bare_ionisation_energy_eV": 7.51, "bare_electron_affinity_eV": 4.0}, "film": {"formula": "NbN", "space_group": "Fm-3m", "lattice_lengths_A": [4.404, 4.404, 4.404], "face": "(100)", "cells_in_the_ending": 1, "outer_planes_before_relaxing": "NbN, NbN at 2.2 Å", "on_the_relaxed_bare_face": "each element's outermost atom lies at a depth of 0.0 Å for N and 0.3 Å for Nb", "note": "The lattice lengths are the unstrained crystal's, and the bare levels the strained film's.", "bare_work_function_eV": 3.0}, "fit": "8 cells of NbN(100) on 5 of BaTiO₃(100), with [010] along [031], in 80.5 Å² and 221 atoms; the film is strained by +2.0% and +1.8% in the plane and −0.4% along its normal", "values": {"electron_barrier_eV": 0.17, "hole_barrier_eV": 3.35, "work_of_separation_J_per_m2": 1.8, "shortest_distance_across_A": 2.06, "interface_dipole_eV": -1.16}, "standard_errors": {"electron_barrier_eV": 0.2, "hole_barrier_eV": 0.2, "interface_dipole_eV": 0.2}, "definitions": {"electron_barrier_eV": "The substrate's conduction edge less the Fermi level.", "hole_barrier_eV": "The Fermi level less the substrate's valence edge.", "work_of_separation_J_per_m2": "The energy to part the interface into two relaxed slabs, with the film still strained.", "shortest_distance_across_A": "The shortest distance between an atom of the substrate and one of the film.", "interface_dipole_eV": "How far joining raises the film's levels against the substrate's, from where a common vacuum level puts them.", "standard_errors": "Rough allowances for tied endings, a field in a slab, charge in r²SCAN's bands or a semimetal's gap on the k-mesh. They aren't statistical, and leave out the method's own error."}, "search": ["the learned potential PET-MAD, with D3's dispersion, relaxed 32 placings of 2 pairs of endings, and has a work of separation of 1.77 J/m² for this one", "BaTiO₃ ends, before relaxing and in one cell of its face, in TiO₂, BaO at 2.0 Å", "NbN ends, before relaxing and in one cell of its face, in NbN, NbN at 2.2 Å"], "other_endings": ["in the same DFT with BaTiO₃ ending in BaO, TiO₂ at 2.0 Å, which ranks 1.01 J/m² behind: electron barrier 0.44 eV, hole barrier 3.07 eV, dipole +2.17 eV and work of separation 0.79 J/m², with a bare ionisation energy of 3.91 eV for BaTiO₃ and Nb–O nearest across (its joined cell's furthest atom, of O, moved 0.88 Å; less sure, for the start of a reaction or of mixing)"], "bonding": "shortest distance across 2.06 Å (Nb–O, the film's atom first); contacts within 1.17 times their covalent radii and 0.7 Å of both atoms' shortest: Nb–O 9.9 per nm² at 2.06–2.29 Å, N–Ti 3.7 per nm² at 2.12–2.48 Å, Nb–Ti 1.2 per nm² at 2.81 Å", "structure": {"cell_A": [[-8.016, 4.013, 0.0], [-4.035, -8.027, 0.0], [0.0, 0.0, 44.8]], "symbols": "Ba O Ti O O Ba O Ti O O Ba O Ti O O Ba O Ti O O Ba O Ti O O Ba O Ti O O Ba O Ti O O Ba O Ti O O Ba O Ti O O Ba O Ti O O Ba O Ti O O Ba O Ti O O Ba O Ti O O Ba O Ti O O Ba O Ti O O Ba O Ti O O Ba O Ti O O Ba O Ti O O Ba O Ti O O Ba O Ti O O Ba O Ti O O Ba O Ti O O Ba O Ti O O Ba O Ti O O Ba O Ti O O Nb N Nb N Nb N Nb N Nb N Nb N Nb N Nb N Nb N Nb N Nb N Nb N Nb N Nb N Nb N Nb N Nb N Nb N Nb N Nb N Nb N Nb N Nb N Nb N Nb N Nb N Nb N Nb N Nb N Nb N Nb N Nb N Nb N Nb N Nb N Nb N Nb N Nb N Nb N Nb N Nb N Nb N Nb N Nb N Nb N Nb N Nb N Nb N", "substrate_atoms": 125, "positions_from_the_learned_potential_A": [[-8.03, -4.02, 6.88], [-5.97, -1.95, 6.83], [-6.05, -2.04, 8.72], [-5.99, -3.95, 8.74], [-7.97, -1.97, 8.74], [-8.03, -4.01, 10.77], [-5.97, -1.95, 10.77], [-6.07, -2.05, 12.74], [-5.98, -3.93, 12.74], [-7.95, -1.96, 12.74], [-8.03, -4.01, 14.72], [-5.97, -1.95, 14.72], [-6.07, -2.05, 16.71], [-5.98, -3.93, 16.71], [-7.95, -1.96, 16.71], [-8.03, -4.01, 18.69], [-5.97, -1.95, 18.69], [-6.06, -2.06, 20.61], [-5.99, -3.95, 20.65], [-7.92, -1.96, 20.71], [-8.06, -3.92, 22.89], [-5.86, -2.14, 22.71], [-5.65, -2.11, 24.57], [-5.82, -4.11, 24.81], [-7.35, -1.81, 25.01], [-8.02, -0.0, 6.88], [-5.96, 2.06, 6.83], [-6.04, 1.97, 8.72], [-5.98, 0.07, 8.74], [-7.96, 2.05, 8.74], [-8.02, 0.0, 10.77], [-5.96, 2.06, 10.77], [-6.06, 1.97, 12.74], [-5.97, 0.08, 12.74], [-7.94, 2.06, 12.74], [-8.02, 0.01, 14.72], [-5.96, 2.06, 14.72], [-6.06, 1.97, 16.71], [-5.97, 0.08, 16.71], [-7.94, 2.06, 16.71], [-8.02, 0.01, 18.69], [-5.96, 2.06, 18.69], [-6.02, 1.98, 20.63], [-5.97, 0.09, 20.74], [-7.95, 2.04, 20.69], [-7.99, -0.01, 22.66], [-6.01, 2.19, 22.73], [-5.99, 1.64, 24.54], [-5.83, -0.03, 24.2], [-7.92, 1.73, 24.86], [-4.02, -4.02, 6.88], [-1.96, -1.95, 6.83], [-2.04, -2.04, 8.72], [-9.99, 0.07, 8.74], [-3.95, -1.97, 8.74], [-4.02, -4.01, 10.77], [-1.96, -1.95, 10.77], [-2.05, -2.05, 12.74], [-9.98, 0.08, 12.74], [-3.94, -1.96, 12.74], [-4.02, -4.01, 14.72], [-1.96, -1.95, 14.72], [-2.05, -2.05, 16.71], [-9.98, 0.08, 16.71], [-3.94, -1.96, 16.71], [-4.02, -4.01, 18.69], [-1.96, -1.95, 18.69], [-2.0, -2.03, 20.58], [-9.97, 0.1, 20.67], [-3.91, -1.96, 20.67], [-4.02, -3.98, 22.49], [-1.93, -1.96, 22.81], [-1.93, -1.87, 24.71], [-2.41, -3.82, 24.89], [-3.81, -1.39, 24.86], [-4.01, -0.0, 6.88], [-5.98, -5.96, 6.83], [-6.06, -6.05, 8.72], [-1.97, 0.07, 8.74], [-7.98, -5.98, 8.74], [-4.01, 0.0, 10.77], [-5.98, -5.96, 10.77], [-6.08, -6.06, 12.74], [-1.96, 0.08, 12.74], [-7.96, -5.97, 12.74], [-4.01, 0.01, 14.72], [-5.98, -5.97, 14.72], [-6.08, -6.06, 16.71], [-1.96, 0.08, 16.71], [-7.96, -5.97, 16.71], [-4.01, 0.01, 18.69], [-5.98, -5.97, 18.69], [-6.12, -6.02, 20.67], [-1.93, 0.07, 20.67], [-8.01, -5.97, 20.66], [-3.9, 0.01, 22.54], [-6.18, -5.98, 22.66], [-6.11, -6.09, 24.69], [-1.51, 0.04, 24.83], [-8.16, -5.91, 24.8], [-8.01, 4.01, 6.88], [-9.98, -1.95, 6.83], [-10.07, -2.04, 8.72], [-10.0, -3.95, 8.74], [-3.96, -5.98, 8.74], [-12.04, -4.01, 10.77], [-9.98, -1.95, 10.77], [-10.08, -2.05, 12.74], [-10.0, -3.93, 12.74], [-3.95, -5.97, 12.74], [-12.05, -4.01, 14.72], [-9.98, -1.95, 14.72], [-10.08, -2.05, 16.71], [-10.0, -3.93, 16.71], [-3.95, -5.97, 16.71], [-12.05, -4.01, 18.69], [-9.98, -1.95, 18.69], [-10.06, -2.04, 20.6], [-9.98, -3.9, 20.71], [-3.93, -5.97, 20.72], [-8.01, 4.01, 22.61], [-9.92, -1.83, 22.69], [-10.46, -1.69, 24.47], [-9.76, -3.25, 25.04], [-4.14, -5.99, 24.23], [-1.79, -1.71, 37.7], [-2.8, -3.71, 37.97], [-2.8, -3.72, 35.78], [-1.8, -1.71, 35.62], [-1.8, -1.71, 33.47], [-2.81, -3.72, 33.47], [-3.0, -3.76, 31.28], [-1.99, -1.73, 31.28], [-1.65, -1.63, 29.07], [-2.68, -3.64, 29.14], [-2.88, -3.82, 27.02], [-1.9, -1.78, 26.89], [-5.8, 0.3, 37.7], [-6.81, -1.71, 37.97], [-6.81, -1.71, 35.78], [-5.8, 0.3, 35.62], [-5.81, 0.29, 33.47], [-6.82, -1.71, 33.47], [-7.0, -1.76, 31.29], [-6.0, 0.26, 31.31], [-5.66, 0.38, 29.09], [-6.7, -1.64, 29.16], [-7.12, -1.76, 27.06], [-5.88, 0.37, 26.9], [-6.8, 3.31, 37.7], [-7.8, 1.3, 37.97], [-7.81, 1.3, 35.78], [-6.8, 3.31, 35.62], [-6.8, 3.3, 33.47], [-7.81, 1.3, 33.47], [-7.88, 1.49, 31.29], [-10.64, -4.68, 31.34], [-6.96, 3.24, 29.16], [-7.79, 1.15, 29.15], [-7.84, 1.49, 27.02], [-6.76, 3.28, 27.01], [-3.81, -5.72, 37.7], [-0.78, 0.3, 37.97], [-0.79, 0.3, 35.78], [-3.81, -5.72, 35.62], [-3.82, -5.73, 33.47], [-0.79, 0.29, 33.47], [-0.72, 0.12, 31.28], [-3.74, -5.89, 31.32], [-3.85, -5.56, 29.11], [-4.84, -7.57, 29.11], [-0.81, 0.17, 26.98], [-3.76, -5.81, 26.93], [-2.79, 1.3, 37.7], [-3.79, -0.7, 37.97], [-3.8, -0.71, 35.78], [-2.79, 1.3, 35.62], [-2.8, 1.3, 33.47], [-3.8, -0.71, 33.47], [-3.88, -0.52, 31.28], [-6.64, -6.68, 31.27], [-2.92, 1.24, 29.05], [-3.78, -0.84, 29.08], [-3.9, -0.61, 26.96], [-6.66, -6.67, 26.86], [-7.82, -3.72, 37.7], [-4.79, 2.31, 37.97], [-4.79, 2.3, 35.78], [-7.82, -3.71, 35.62], [-7.83, -3.72, 33.47], [-4.8, 2.3, 33.47], [-4.73, 2.1, 31.3], [-7.75, -3.89, 31.35], [-7.86, -3.57, 29.18], [-8.87, -5.59, 29.15], [-4.58, 2.18, 27.0], [-7.78, -3.78, 27.04], [-8.81, -0.71, 37.7], [-9.82, -2.71, 37.97], [-9.82, -2.71, 35.78], [-8.82, -0.7, 35.62], [-8.82, -0.71, 33.47], [-9.83, -2.72, 33.47], [-9.64, -2.65, 31.3], [-8.9, -0.52, 31.35], [-8.81, -0.87, 29.18], [-9.96, -2.78, 29.18], [-9.75, -2.85, 27.06], [-8.93, -0.73, 27.03], [-4.81, -2.71, 37.7], [-5.81, -4.72, 37.97], [-5.82, -4.72, 35.78], [-4.81, -2.71, 35.62], [-4.81, -2.72, 33.47], [-5.82, -4.72, 33.47], [-5.63, -4.66, 31.29], [-4.89, -2.53, 31.29], [-4.78, -2.85, 29.09], [-5.94, -4.77, 29.13], [-5.66, -4.56, 26.96], [-4.92, -2.56, 26.93]], "relaxed_positions_A": [[-8.03, -4.02, 6.88], [-5.97, -1.95, 6.83], [-6.05, -2.04, 8.72], [-5.99, -3.95, 8.74], [-7.97, -1.97, 8.74], [-8.03, -4.01, 10.77], [-5.97, -1.95, 10.77], [-6.07, -2.05, 12.74], [-5.98, -3.93, 12.74], [-7.95, -1.96, 12.74], [-8.03, -4.01, 14.72], [-5.97, -1.95, 14.72], [-6.07, -2.05, 16.71], [-5.98, -3.93, 16.71], [-7.95, -1.96, 16.71], [-8.03, -4.01, 18.69], [-5.97, -1.95, 18.69], [-6.05, -2.05, 20.63], [-6.0, -3.97, 20.66], [-7.93, -1.96, 20.72], [-8.07, -3.91, 22.91], [-5.87, -2.14, 22.72], [-5.65, -2.11, 24.59], [-5.85, -4.11, 24.82], [-7.35, -1.82, 25.06], [-8.02, -0.0, 6.88], [-5.96, 2.06, 6.83], [-6.04, 1.97, 8.72], [-5.98, 0.07, 8.74], [-7.96, 2.05, 8.74], [-8.02, 0.0, 10.77], [-5.96, 2.06, 10.77], [-6.06, 1.97, 12.74], [-5.97, 0.08, 12.74], [-7.94, 2.06, 12.74], [-8.02, 0.01, 14.72], [-5.96, 2.06, 14.72], [-6.06, 1.97, 16.71], [-5.97, 0.08, 16.71], [-7.94, 2.06, 16.71], [-8.02, 0.01, 18.69], [-5.96, 2.06, 18.69], [-6.0, 1.99, 20.64], [-5.97, 0.08, 20.75], [-7.95, 2.05, 20.69], [-7.99, -0.01, 22.66], [-6.02, 2.18, 22.74], [-5.99, 1.65, 24.54], [-5.84, -0.03, 24.23], [-7.92, 1.7, 24.88], [-4.02, -4.02, 6.88], [-1.96, -1.95, 6.83], [-2.04, -2.04, 8.72], [-9.99, 0.07, 8.74], [-3.95, -1.97, 8.74], [-4.02, -4.01, 10.77], [-1.96, -1.95, 10.77], [-2.05, -2.05, 12.74], [-9.98, 0.08, 12.74], [-3.94, -1.96, 12.74], [-4.02, -4.01, 14.72], [-1.96, -1.95, 14.72], [-2.05, -2.05, 16.71], [-9.98, 0.08, 16.71], [-3.94, -1.96, 16.71], [-4.02, -4.01, 18.69], [-1.96, -1.95, 18.69], [-1.98, -2.01, 20.62], [-9.97, 0.08, 20.68], [-3.93, -1.96, 20.67], [-4.02, -3.98, 22.51], [-1.92, -1.98, 22.8], [-1.92, -1.86, 24.73], [-2.41, -3.82, 24.9], [-3.8, -1.41, 24.84], [-4.01, -0.0, 6.88], [-5.98, -5.96, 6.83], [-6.06, -6.05, 8.72], [-1.97, 0.07, 8.74], [-7.98, -5.98, 8.74], [-4.01, 0.0, 10.77], [-5.98, -5.96, 10.77], [-6.08, -6.06, 12.74], [-1.96, 0.08, 12.74], [-7.96, -5.97, 12.74], [-4.01, 0.01, 14.72], [-5.98, -5.97, 14.72], [-6.08, -6.06, 16.71], [-1.96, 0.08, 16.71], [-7.96, -5.97, 16.71], [-4.01, 0.01, 18.69], [-5.98, -5.97, 18.69], [-6.11, -6.0, 20.69], [-1.93, 0.06, 20.68], [-8.02, -5.97, 20.66], [-3.91, -0.01, 22.55], [-6.2, -5.99, 22.7], [-6.1, -6.08, 24.68], [-1.5, 0.03, 24.8], [-8.2, -5.88, 24.84], [-8.01, 4.01, 6.88], [-9.98, -1.95, 6.83], [-10.07, -2.04, 8.72], [-10.0, -3.95, 8.74], [-3.96, -5.98, 8.74], [-12.04, -4.01, 10.77], [-9.98, -1.95, 10.77], [-10.08, -2.05, 12.74], [-10.0, -3.93, 12.74], [-3.95, -5.97, 12.74], [-12.05, -4.01, 14.72], [-9.98, -1.95, 14.72], [-10.08, -2.05, 16.71], [-10.0, -3.93, 16.71], [-3.95, -5.97, 16.71], [-12.05, -4.01, 18.69], [-9.98, -1.95, 18.69], [-10.05, -2.03, 20.62], [-9.98, -3.91, 20.71], [-3.94, -5.97, 20.73], [-8.0, 4.02, 22.62], [-9.92, -1.84, 22.71], [-10.45, -1.69, 24.49], [-9.79, -3.25, 25.08], [-4.14, -5.97, 24.26], [-1.81, -1.71, 37.73], [-2.82, -3.71, 38.0], [-2.82, -3.71, 35.81], [-1.82, -1.71, 35.65], [-1.82, -1.71, 33.49], [-2.83, -3.72, 33.49], [-3.04, -3.77, 31.31], [-1.99, -1.74, 31.28], [-1.69, -1.64, 29.04], [-2.7, -3.65, 29.18], [-2.86, -3.82, 27.06], [-1.91, -1.82, 26.85], [-5.82, 0.3, 37.73], [-6.83, -1.71, 38.0], [-6.83, -1.71, 35.81], [-5.82, 0.3, 35.65], [-5.83, 0.3, 33.49], [-6.84, -1.71, 33.49], [-7.02, -1.74, 31.31], [-6.03, 0.25, 31.35], [-5.65, 0.37, 29.18], [-6.72, -1.65, 29.2], [-7.12, -1.77, 27.1], [-5.82, 0.38, 27.0], [-6.82, 3.31, 37.73], [-7.82, 1.3, 38.0], [-7.83, 1.3, 35.81], [-6.82, 3.31, 35.65], [-6.82, 3.31, 33.49], [-7.83, 1.3, 33.49], [-7.92, 1.5, 31.32], [-10.68, -4.66, 31.4], [-7.0, 3.25, 29.26], [-7.79, 1.16, 29.19], [-7.87, 1.47, 27.06], [-6.83, 3.28, 27.08], [-3.83, -5.72, 37.73], [-0.8, 0.3, 38.0], [-0.81, 0.3, 35.81], [-3.83, -5.72, 35.65], [-3.84, -5.72, 33.49], [-0.81, 0.3, 33.49], [-0.75, 0.12, 31.33], [-3.79, -5.88, 31.34], [-3.87, -5.56, 29.14], [-4.88, -7.58, 29.15], [-0.92, 0.16, 27.01], [-3.84, -5.78, 26.98], [-2.81, 1.3, 37.73], [-3.81, -0.7, 38.0], [-3.82, -0.7, 35.81], [-2.81, 1.3, 35.65], [-2.82, 1.3, 33.49], [-3.82, -0.71, 33.49], [-3.92, -0.54, 31.31], [-6.72, -6.69, 31.28], [-2.94, 1.28, 29.04], [-3.78, -0.83, 29.14], [-3.85, -0.7, 27.02], [-6.7, -6.68, 26.83], [-7.84, -3.71, 37.73], [-4.81, 2.31, 38.0], [-4.81, 2.31, 35.81], [-7.84, -3.71, 35.65], [-7.85, -3.72, 33.49], [-4.82, 2.3, 33.49], [-4.78, 2.08, 31.35], [-7.79, -3.87, 31.39], [-7.9, -3.59, 29.25], [-8.92, -5.58, 29.21], [-4.56, 2.25, 27.07], [-7.81, -3.77, 27.07], [-8.83, -0.7, 37.73], [-9.84, -2.71, 38.0], [-9.84, -2.71, 35.81], [-8.84, -0.7, 35.65], [-8.84, -0.71, 33.49], [-9.85, -2.71, 33.49], [-9.68, -2.64, 31.33], [-8.92, -0.51, 31.38], [-8.82, -0.85, 29.24], [-10.0, -2.76, 29.23], [-9.83, -2.85, 27.11], [-8.93, -0.72, 27.08], [-4.83, -2.71, 37.73], [-5.83, -4.72, 38.0], [-5.84, -4.72, 35.81], [-4.83, -2.71, 35.65], [-4.83, -2.71, 33.49], [-5.84, -4.72, 33.49], [-5.65, -4.67, 31.36], [-4.92, -2.57, 31.3], [-4.79, -2.85, 29.09], [-5.96, -4.76, 29.18], [-5.73, -4.53, 26.99], [-4.93, -2.55, 26.93]], "largest_force_eV_per_A": 0.066}, "notes_on_the_results": {"warnings": ["The Fermi level has reached r²SCAN's own conduction band, whose carriers hold it back, so the barriers are less sure. The edges are read just behind the relaxed atoms.", "The crystals have begun to react or mix, and the values include that. These atoms have lost at least half of their shortest bonds to their own crystal, and are bonded to the other: 2 O of BaTiO₃ (from Ti to Nb)."]}, "run_times": ["structure search with the learned potential PET-MAD and D3 (221 atoms): 664 s on 16 vCPUs (AMD EPYC).", "r²SCAN+rVV10 potentials and edges of a bulk crystal in our DFT code (5 atoms): 17 s on 16 vCPUs (Intel Xeon).", "HSE06 band edges of a bulk crystal in our DFT code (5 atoms): 19 s on 16 vCPUs (Intel Xeon).", "r²SCAN+rVV10 relaxation of a slab in our DFT code, 5 runs (96 to 221 atoms): 85 to 1,147 s each on 16 vCPUs (AMD EPYC, Intel Xeon).", "r²SCAN+rVV10 single point of a slab in our DFT code, 2 runs (221 atoms): 217 to 264 s each on 60 vCPUs (AMD EPYC).", "r²SCAN+rVV10 single point of a slab in our DFT code, 3 runs (96 to 125 atoms): 95 to 188 s each on 16 vCPUs (AMD EPYC, Intel Xeon)."]}